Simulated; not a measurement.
{"property": "nucleation of a metal on a surface: a small cluster, flat against heaped", "metal": "Pd", "atoms": 6, "substrate": "Ru(0001)", "series": ["Pd clusters on Ru(0001), by the number of atoms", "Clusters of 6 atoms on Ru(0001), by the metal", "Clusters of 6 Pd atoms, by the substrate"], "slab": "The slab was cut from the bulk crystal, and its lowest 32 atoms are held. Its cell has 64 atoms.", "method": "Plane-wave PAW DFT, with a dipole correction, a 3×3 k-mesh and 0.15 eV of Gaussian smearing, from which the energies are extrapolated to none. r²SCAN+rVV10 (cutoff 450 eV) chose the structures. RPBE (420 eV) and PBEsol (420 eV) relaxed those again wherever they give a value, with no wider search. Each of these has its own lattice constant, with r²SCAN+rVV10's c/a. In the DFT code each final energy had a search for lower electronic states with collinear spins, which doesn't try every magnetic order. There is no spin–orbit, zero-point or thermal term, and no vibrations were calculated. The free atom is in each method's lowest state, which needn't be the real atom's.", "search": "The learned potentials PET-MAD-S v1.6.0 and PET-OMat-S v1.0.0 (with D3) relaxed 240 random, grown and altered starts, and any that split or came within 4.3 Å of its periodic image was dropped. r²SCAN+rVV10 at 450 eV on a 2×2 k-mesh shifted off Γ began to relax 20 of their low structures, and went on with 7, of which 3 had the full settings. A potential also chose some of the relaxations' steps, but every structure here ends on DFT's own forces (at most 0.06 eV/Å, or 0.08 in the other relaxed methods).", "definitions": "A cluster is heaped if an atom sits on top of others, or stands over 1.2 Å above one and clearly further from the slab, so an upright one counts. Any other is called flat, and can be tilted, puckered or even three-dimensional. Either may be a saddle. One under which a bond of the slab has parted counts apart, as reacted. Reactions, alloying and defects weren't searched for. But for their difference, the energies are of the lower of flat and heaped, and a positive binding is a gain.", "known_errors": "This method missed our own marks against measurements. In r²SCAN+rVV10, dimers' binding on metals had a median error of 47% (0.09 eV; always guessing the measured median gives 34%), too strong in 6 of 14, with the right sign in 10 of 11 changes over 0.1 eV. Lone atoms' binding, nearly all on metals, had a median error of 26% (0.53 eV; always guessing the measured median gives 15%), too strong in 21 of 26, with the right sign in 48 of 62 changes over 0.1 eV. Whether the flat cluster of six is the lower gave the observed wetting in 50 of 59 pairs, and wrongly said 'wets' in 9 and 'does not wet' in 0, while guessing that metals alone are wetted gets 50. No nitride, silica or passivated face was among these. A search of twice the effort from another seed, on 25 random pairs of this sort, ended over 0.1 eV lower for 8 of 129 structures and as much higher for 1 (by at most 1.2 eV, or 11% of that one's binding against free atoms). It found 6 forms that the first hadn't, and missed 3. With a denser mesh (and a metal one layer thicker) or a wider sheet, the binding per atom of 12 clusters of four against free atoms moved by at most 0.09 eV (2%). Heaped less flat moved by at most 0.11 eV (10% of its mean size), but for one case whose new search missed the lowest heap, by 2.0 eV.", "doubts": ["Bulk Pd is magnetic in r²SCAN+rVV10 and RPBE, which the real metal isn't.", "Some of these results are doubtful; see the notes after them."], "energies_eV": {"heaped less flat, for the whole cluster (positive if flat is lower)": {"r²SCAN+rVV10": 1.59, "RPBE": 1.28, "PBEsol": 1.56}, "binding per atom, against lone adatoms": {"r²SCAN+rVV10": 0.36, "RPBE": 0.22, "PBEsol": 0.39}, "binding of the last atom, against a lone adatom": {"r²SCAN+rVV10": 0.6, "RPBE": 0.38, "PBEsol": 0.63}, "energy per atom over the bulk metal": {"r²SCAN+rVV10": -0.03, "RPBE": -0.2, "PBEsol": -0.05}, "binding per atom, against free atoms": {"r²SCAN+rVV10": 4.47, "RPBE": 3.29, "PBEsol": 4.5}, "binding against two clusters, of 4 and 2 atoms": {"r²SCAN+rVV10": 0.89, "RPBE": 0.57, "PBEsol": 0.94}, "binding against two clusters, of 3 and 3 atoms": {"r²SCAN+rVV10": 0.87, "RPBE": 0.54, "PBEsol": 0.91}}, "agreement_on_the_sign": {"heaped less flat, for the whole cluster (positive if flat is lower)": "all 3 methods agree", "binding per atom, against lone adatoms": "all 3 methods agree"}, "structures_in_r²SCAN+rVV10": {"surface_cell_ang": [[10.79, 0.0], [5.39, 9.34]], "flat": {"shape": "planar", "raised_atoms": 0, "distances_between_neighbours_ang": [2.73, 2.73, 2.73, 2.73, 2.73, 2.73, 2.78, 2.78, 2.78], "each_atom's_nearest_in_the_slab_ang": ["Ru 2.65, Ru 2.65, Ru 2.67", "Ru 2.61, Ru 2.62, Ru 2.62", "Ru 2.65, Ru 2.65, Ru 2.67", "Ru 2.61, Ru 2.62, Ru 2.62", "Ru 2.65, Ru 2.65, Ru 2.67", "Ru 2.61, Ru 2.62, Ru 2.62"], "heights_over_the_clean_slab's_highest_atom_but_H_ang": [2.17, 2.09, 2.17, 2.09, 2.17, 2.09], "largest_move_of_a_slab_atom_but_H_ang": 0.05, "bader_charge_e": -0.9, "atoms'_Hirshfeld_moments_muB": [0.0, 0.0, 0.0, 0.0, 0.0, 0.0], "moment_of_the_cell_muB": 0.0, "work_function_eV": 4.49, "binding_within_the_cluster_lifted_off_and_frozen_eV": 9.74, "binding_of_that_frozen_cluster_to_the_slab_eV": 17.08, "distance_to_its_periodic_image_ang": 5.3, "atoms_from_its_middle_ang": ["Pd 0.00 -1.60 0.04", "Pd 0.00 3.15 -0.04", "Pd 1.39 0.80 0.04", "Pd 2.73 -1.57 -0.04", "Pd -1.39 0.80 0.04", "Pd -2.73 -1.57 -0.04"], "nearest_slab_atoms_ang": ["Ru 4.08 -2.36 -2.13", "Ru 0.00 4.71 -2.13", "Ru -4.09 -2.36 -2.13", "Ru -1.34 -2.37 -2.12", "Ru 1.38 2.35 -2.12", "Ru -2.73 0.02 -2.11", "Ru 2.72 0.02 -2.12", "Ru 1.34 -2.37 -2.12", "Ru -1.39 2.35 -2.12", "Ru 0.00 0.00 -2.09"]}, "heaped": {"shape": "three-dimensional", "raised_atoms": 1, "distances_between_neighbours_ang": [2.56, 2.61, 2.61, 2.7, 2.7, 2.75, 2.75, 2.76, 2.89, 2.9], "each_atom's_nearest_in_the_slab_ang": ["Ru 2.59, Ru 2.64, Ru 2.66", "Ru 2.60, Ru 2.60, Ru 2.68", "Ru 2.61, Ru 2.63, Ru 2.63", "Ru 2.59, Ru 2.64, Ru 2.65", "Ru 2.61, Ru 2.63, Ru 2.63", "Ru 4.10"], "heights_over_the_clean_slab's_highest_atom_but_H_ang": [2.11, 2.1, 2.11, 2.11, 2.11, 4.11], "largest_move_of_a_slab_atom_but_H_ang": 0.06, "bader_charge_e": -0.71, "atoms'_Hirshfeld_moments_muB": [0.0, 0.0, 0.0, 0.0, 0.0, 0.0], "moment_of_the_cell_muB": 0.0, "work_function_eV": 4.43, "binding_within_the_cluster_lifted_off_and_frozen_eV": 11.33, "binding_of_that_frozen_cluster_to_the_slab_eV": 13.89, "distance_to_its_periodic_image_ang": 5.4, "atoms_from_its_middle_ang": ["Pd -0.51 -1.89 -0.33", "Pd 1.00 0.58 -0.34", "Pd 2.24 -1.83 -0.33", "Pd -1.89 0.50 -0.33", "Pd -0.47 2.85 -0.33", "Pd -0.37 -0.21 1.67"], "nearest_slab_atoms_ang": ["Ru -3.19 -0.27 -2.44", "Ru -1.82 -2.62 -2.43", "Ru 2.31 -0.24 -2.44", "Ru 0.94 2.12 -2.44", "Ru -1.83 2.11 -2.43", "Ru 0.90 -2.63 -2.43", "Ru 3.61 -2.59 -2.44", "Ru -0.44 4.42 -2.44", "Ru -0.45 -0.26 -2.43"]}}, "lone_adatom": {"binding_against_the_free_atom_eV": {"r²SCAN+rVV10": 4.11, "RPBE": 3.07, "PBEsol": 4.11}, "in_r²SCAN+rVV10": {"each_atom's_nearest_in_the_slab_ang": ["Ru 2.58, Ru 2.58, Ru 2.58"], "heights_over_the_clean_slab's_highest_atom_but_H_ang": [2.03], "largest_move_of_a_slab_atom_but_H_ang": 0.05, "bader_charge_e": -0.16, "atoms'_Hirshfeld_moments_muB": [0.0], "moment_of_the_cell_muB": 0.0, "work_function_eV": 4.82}}, "free_atom's_unpaired_electrons": {"r²SCAN+rVV10": 0.0, "RPBE": 0.0, "PBEsol": 0.0}, "bulk_metal_cohesive_energy_eV": {"r²SCAN+rVV10": 4.44, "RPBE": 3.09, "PBEsol": 4.44}, "clean_slab_in_r²SCAN+rVV10": {"work_function_eV": 5.15}, "other_runs": "Those of the lone adatom, the clean slab and the other references are in this pair's record of two atoms, and each smaller cluster's in its own.", "notes_on_the_results": {"doubts": ["With 4 and 6 Pd a learned potential gave a lower structure that came too near its periodic image, such as an endless chain, so a larger cell may hold a lower and longer shape."]}, "run_times": ["search for a cluster's structures on the learned potential PET-MAD-S v1.6.0 (70 atoms): 612 s on 8 vCPUs (AMD EPYC).", "search for a cluster's structures on the learned potential PET-OMat-S v1.0.0 (70 atoms): 286 s on 8 vCPUs (AMD EPYC).", "r²SCAN+rVV10 points of a first look at a cluster (first steps chosen on PET-MAD-S v1.6.0, corrected to them), in the DFT code, 13 runs (70 atoms): 83 to 433 s each on 8 vCPUs (AMD EPYC, Intel Xeon).", "r²SCAN+rVV10 points of a first look at a cluster (first steps chosen on PET-OMat-S v1.0.0, corrected to them), in the DFT code, 7 runs (70 atoms): 76 to 247 s each on 8 vCPUs (AMD EPYC, Intel Xeon).", "r²SCAN+rVV10 points that relax a cluster (first steps chosen on PET-MAD-S v1.6.0, corrected to them), in the DFT code (70 atoms): 101 s on 8 vCPUs (AMD EPYC).", "r²SCAN+rVV10 points that relax a cluster (first steps chosen on PET-OMat-S v1.0.0, corrected to them), in the DFT code (70 atoms): 1,122 s on 8 vCPUs (Intel Xeon).", "r²SCAN+rVV10 points that relax a cluster, with the search for lower states (first steps chosen on PET-MAD-S v1.6.0, corrected to them), in the DFT code, 3 runs (70 atoms): 1,255 to 2,111 s each on 16 vCPUs (Intel Xeon).", "RPBE points that relax a cluster, with the search for lower states (first steps chosen on PET-MAD-S v1.6.0, corrected to them), in the DFT code, 2 runs (70 atoms): 410 to 957 s each on 16 vCPUs (Intel Xeon).", "PBEsol points that relax a cluster, with the search for lower states (first steps chosen on PET-MAD-S v1.6.0, corrected to them), in the DFT code, 2 runs (70 atoms): 329 to 649 s each on 16 vCPUs (Intel Xeon, Intel Xeon 6975P-C).", "r²SCAN+rVV10 single points of a cluster lifted off its slab, with the search for lower states, in the DFT code, 2 runs (6 atoms): 235 to 246 s each on 8 vCPUs (AMD EPYC 9755)."]}